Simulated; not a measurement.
{"material": "Fd-3m ZrW₂(111) on R3m InSe(0001)", "family": "metals on semiconductors and insulators", "design": {"substrate": "InSe R3m", "film": "ZrW2", "fit": 1}, "method": "One abrupt interface between two stoichiometric slabs in vacuum, at 0 K, with the film strained to the substrate. Indices are on the axes of each space group's standard setting. Each crystal was relaxed beforehand in r²SCAN+rVV10 in VASP. The learned potential PET-MAD ranked its faces and endings, and with D3 chose the arrangement, and but for magnetic metals and some other magnets set the film's thinning and inner displacements and each slab's far face, which DFT holds as they are. r²SCAN+rVV10 in our DFT code (PAW, 480 eV, dipole correction) relaxed up to 6 Å on each side of the interface, and the same atoms of each slab alone, for up to three pairs of endings. The values are those of the pair with the highest work of separation less the cost of its two cuts, which is the potential's less what the bare slabs gain in DFT. Band edges are those of the unstrained bulk crystals in HSE06, plus any spin–orbit shift from r²SCAN in VASP, lined up by the atoms' potentials in each slab's middle, and followed to the interface along any field there.", "check_against_measurements": {"summary": "The barriers were compared with published measurements on 249 pairs, whatever face was measured and with a pair's two barriers related by its measured gap, and were 0.45 eV off for electrons and 0.53 for holes (root mean square), with the largest misses on wide gaps. Their differences between two substrates under one metal beat predicting none, though for electrons only narrowly without the gaps of over 5 eV, but those between two metals on one substrate didn't: they were 0.44 eV off against 0.38, though 70% of those measured at 0.2 eV or more had the right sign. The works were compared with those of 62 pairs, mostly from liquid drops on ceramics or glass and then raised by 28% (the median by which the solid metals' calculated surface energies exceed their liquids' measured surface tensions), and were 0.76 J/m² too high on average, most of all on nitrides, SiC and diamond, and their differences were worse than predicting none (1.04 against 0.54 J/m²). The dipole is unchecked. Where two metals' barriers were calculated to differ by 0.65 eV or more, the measured difference was typically a third of that, so a ranking of metals is the calculation's, and may not hold in real contacts. The 25 electron barriers that were calculated at 0.6 eV or less, with 1.5 eV or more for holes, were 0.5 eV too low on average. About a fifth of the library was added after this comparison: most of its magnets, ordered alloys and semimetals, every crystal of over 24 atoms, and those with Pr, Nd or a noble gas. Eleven electron barriers with those metals, seven of them Cr's, were then 0.77 eV off, or 0.43 without Cr on BN, which was 2.2 eV too low. Three more were stopped unfinished.", "properties": {"electron barrier": {"bar": "missed, with an error in a change of substrate of 0.63 eV, against a bar of 0.40 and 1.31 for predicting no change", "least_change_taken_as_resolved": "0.65 eV"}, "hole barrier": {"bar": "missed, with an error in a change of substrate of 0.80 eV, against a bar of 0.40 and 1.71 for predicting no change", "least_change_taken_as_resolved": "0.8 eV"}}, "failed": {"a barrier's change between two metals on one substrate": "an error of 0.44 eV, against a bar of 0.40 and 0.38 for predicting no change", "work of separation": "an error in a change of 1.04 J/m², against a bar of 0.45 and 0.54 for predicting no change"}}, "known_limit": "Against measurements of liquid metals on crystals with a gap, this method's works of separation did worse than predicting no change. They are those of ideal, clean faces, and can be many times the measured ones, above all on diamond, SiC and nitrides. Our DFT code often warns that a k-mesh, which is shifted off Γ, lacks the crystal's symmetry. For 107 bulk crystals with that warning, the HSE06 gaps were within 0.1 eV of VASP's. Its effect on the slabs is untested.", "warnings": ["Nothing tests how far the two crystals would react in time, or whether this interface could be grown. Other faces, endings or oxygen contents can give very different values."], "caution": "Some of these results are doubtful; see the notes after them.", "substrate": {"formula": "InSe", "space_group": "R3m", "lattice_lengths_A": [4.022, 4.022, 25.297], "face": "(0001)", "cells_in_the_ending": 1, "outer_planes_before_relaxing": "Se, In at 1.3 Å", "on_the_relaxed_bare_face": "each element's outermost atom lies at a depth of 0.0 Å for Se and 1.3 Å for In", "hse06_gap_eV": 1.12, "r2scan_rvv10_gap_without_spin_orbit_coupling_eV": 0.8, "spin_orbit_coupling_included": true, "bare_ionisation_energy_eV": 5.68, "bare_electron_affinity_eV": 4.55}, "film": {"formula": "ZrW2", "space_group": "Fd-3m", "lattice_lengths_A": [7.607, 7.607, 7.607], "face": "(111)", "cells_in_the_ending": 1, "outer_planes_before_relaxing": "Zr, W at 0.5 Å, Zr at 1.1 Å, W₃ at 2.7 Å", "on_the_relaxed_bare_face": "each element's outermost atom lies at a depth of 0.0 Å for Zr and 0.5 Å for W", "note": "The lattice lengths are the unstrained crystal's, and the bare levels the strained film's.", "bare_work_function_eV": 3.6}, "fit": "4 cells of ZrW₂(111) on 7 of InSe(0001), with [1-10] along [41-50], in 98.1 Å² and 156 atoms; the film is strained by −1.1% and −1.1% in the plane and +0.8% along its normal", "values": {"electron_barrier_eV": 0.66, "hole_barrier_eV": 0.47, "work_of_separation_J_per_m2": 2.08, "shortest_distance_across_A": 2.44, "interface_dipole_eV": -1.61}, "standard_errors": {"work_of_separation_J_per_m2": 0.04, "electron_barrier_eV": 0.03, "hole_barrier_eV": 0.03, "interface_dipole_eV": 0.42, "shortest_distance_across_A": 0.05}, "definitions": {"electron_barrier_eV": "The substrate's conduction edge less the Fermi level.", "hole_barrier_eV": "The Fermi level less the substrate's valence edge.", "work_of_separation_J_per_m2": "The energy to part the interface into two relaxed slabs, with the film still strained.", "shortest_distance_across_A": "The shortest distance between an atom of the substrate and one of the film.", "interface_dipole_eV": "How far joining raises the film's levels against the substrate's, from where a common vacuum level puts them.", "standard_errors": "Rough allowances for tied endings, a field in a slab, charge in r²SCAN's bands or a semimetal's gap on the k-mesh. They aren't statistical, and leave out the method's own error."}, "search": ["the learned potential PET-MAD, with D3's dispersion, relaxed 48 placings of 3 pairs of endings, and has a work of separation of 2.13 J/m² for this one", "InSe ends, before relaxing and in one cell of its face, in Se, In at 1.3 Å", "ZrW₂ ends, before relaxing and in one cell of its face, in Zr, W at 0.5 Å, Zr at 1.1 Å, W₃ at 2.7 Å"], "other_endings": ["in the same DFT with ZrW₂ ending in W₃, Zr at 1.6 Å, W at 2.2 Å, Zr at 2.7 Å, which ranks 0.15 J/m² behind: electron barrier 0.51 eV, hole barrier 0.61 eV, dipole +0.08 eV and work of separation 1.91 J/m², with a bare work function of 5.15 eV for ZrW₂ and W–Se nearest across (its joined cell's furthest atom, of Se, moved 3.37 Å; less sure, for a rearranged joined cell and the start of a reaction or of mixing)", "in the same DFT with ZrW₂ ending in Zr, W₃ at 1.6 Å, which ranks 0.34 J/m² behind: electron barrier 0.72 eV, hole barrier 0.40 eV, dipole −2.45 eV and work of separation 2.01 J/m², with a bare work function of 2.82 eV for ZrW₂ and W–Se nearest across (its joined cell's furthest atom, of Se, moved 1.74 Å; less sure, for a rearranged joined cell and the start of a reaction or of mixing)", "another pair of endings ties with the first, in this ranking or in the potential's alone, so its values could have come first"], "bonding": "shortest distance across 2.44 Å (W–Se, the film's atom first); contacts within 1.17 times their covalent radii and 0.7 Å of both atoms' shortest: W–Se 7.1 per nm² at 2.44–2.62 Å, Zr–Se 16.3 per nm² at 2.64–3.10 Å, Zr–In 4.1 per nm² at 3.19–3.34 Å", "structure": {"cell_A": [[-2.011, 10.449, 0.0], [-8.044, -6.966, 0.0], [0.0, 0.0, 50.4]], "symbols": "Se In In Se Se In In Se Se In In Se Se In In Se Se In In Se Se In In Se Se In In Se Se In In Se Se In In Se Se In In Se Se In In Se Se In In Se Se In In Se Se In In Se Se In In Se Se In In Se Se In In Se Se In In Se Se In In Se Se In In Se Se In In Se W W W Zr W Zr W W W Zr W Zr W W W Zr W Zr W W W Zr W Zr W W W Zr W Zr W W W Zr W Zr W W W Zr W Zr W W W Zr W Zr W W W Zr W Zr W W W Zr W Zr W W W Zr W Zr W W W Zr W Zr", "substrate_atoms": 84, "positions_from_the_learned_potential_A": [[-4.02, 0.01, 7.48], [-6.03, -1.15, 8.75], [-6.03, -1.16, 11.54], [-4.02, 6.97, 12.81], [-6.03, -1.16, 15.92], [-4.02, -2.32, 17.19], [-4.02, -2.32, 19.98], [-6.03, -1.16, 21.25], [-4.02, -2.32, 24.35], [-6.03, -3.49, 25.6], [-9.17, 1.95, 28.01], [-3.82, -2.13, 29.56], [-6.03, 3.49, 7.48], [-8.04, 2.33, 8.75], [-8.04, 2.32, 11.54], [-4.02, 0.0, 12.81], [-8.04, 2.32, 15.92], [-6.03, 1.16, 17.19], [-6.03, 1.16, 19.98], [-8.04, 2.32, 21.25], [-6.03, 1.16, 24.35], [-8.04, 0.03, 25.71], [-0.93, 1.8, 27.8], [-5.17, 1.54, 30.02], [-2.01, 3.49, 7.48], [-4.02, 2.33, 8.75], [-4.02, 2.32, 11.54], [-0.0, 0.0, 12.81], [-4.02, 2.32, 15.92], [-2.01, 1.16, 17.19], [-2.01, 1.16, 19.98], [-4.02, 2.32, 21.25], [-2.01, 1.16, 24.35], [-4.05, -0.01, 25.57], [-6.7, 3.47, 28.5], [-1.49, 3.2, 30.24], [-4.02, 6.97, 7.48], [-6.03, 5.81, 8.75], [-6.03, 5.81, 11.54], [-2.01, 3.48, 12.81], [-6.03, 5.81, 15.92], [-4.02, 4.64, 17.19], [-4.02, 4.64, 19.98], [-6.03, 5.81, 21.25], [-4.02, 4.64, 24.35], [-6.03, 3.48, 25.67], [-6.26, -2.72, 28.29], [-4.54, 4.71, 29.57], [-6.03, -3.48, 7.48], [-8.04, -4.64, 8.75], [-8.04, -4.64, 11.54], [-6.03, 3.48, 12.81], [-8.04, -4.64, 15.92], [-8.04, 4.64, 17.19], [-8.04, 4.64, 19.98], [-8.04, -4.64, 21.25], [-8.04, 4.64, 24.35], [-10.04, 3.47, 25.61], [-9.03, -1.73, 28.0], [-6.25, -4.84, 30.14], [-8.04, 0.01, 7.48], [-2.01, 5.81, 8.75], [-2.01, 5.81, 11.54], [-6.03, -3.48, 12.81], [-2.01, 5.81, 15.92], [-8.04, -2.32, 17.19], [-8.04, -2.32, 19.98], [-2.01, 5.81, 21.25], [-8.04, -2.32, 24.35], [-2.02, 3.52, 25.63], [-3.32, 7.04, 28.53], [-7.89, 0.16, 30.25], [-8.04, -6.96, 7.48], [-2.01, -1.15, 8.75], [-2.01, -1.16, 11.54], [-8.04, 0.0, 12.81], [-2.01, -1.16, 15.92], [-2.01, 8.13, 17.19], [-2.01, 8.13, 19.98], [-2.01, -1.16, 21.25], [-2.01, 8.13, 24.35], [-4.01, 6.98, 25.7], [-3.36, 0.27, 28.28], [-0.72, -0.27, 30.29], [-2.27, 8.1, 42.92], [-2.79, -1.47, 42.92], [-0.76, 0.29, 42.92], [-3.29, 1.14, 41.37], [-3.29, 9.27, 40.79], [-9.32, -0.02, 40.24], [-2.28, -0.01, 38.59], [-9.81, 2.59, 38.58], [-2.78, 2.6, 38.59], [-9.32, -0.02, 36.92], [-3.28, 1.15, 36.36], [-3.27, 9.28, 35.85], [-4.26, 2.31, 34.08], [-1.73, 1.46, 34.16], [-3.76, -0.27, 34.16], [-3.25, 9.24, 32.68], [-8.18, -5.25, 31.86], [-3.02, 1.11, 31.47], [-1.26, 2.88, 42.92], [-3.79, 3.75, 42.92], [-1.76, 5.51, 42.92], [-4.29, 6.37, 41.37], [-2.28, 4.05, 40.79], [-8.31, -5.24, 40.24], [-3.28, 5.21, 38.59], [-8.81, -2.63, 38.58], [-3.78, 7.82, 38.59], [-8.31, -5.24, 36.92], [-4.29, 6.36, 36.38], [-2.28, 4.04, 35.82], [-5.32, 7.54, 34.22], [-2.82, 6.65, 34.24], [-4.82, 4.9, 34.13], [-2.31, 4.1, 32.58], [-1.51, 6.91, 32.04], [-4.37, 6.49, 31.52], [-6.29, 4.62, 42.92], [-6.81, -4.96, 42.92], [-4.78, -3.2, 42.92], [-7.31, -2.34, 41.37], [-7.31, 5.79, 40.79], [-5.3, 3.46, 40.24], [-6.3, -3.5, 38.59], [-5.79, 6.08, 38.58], [-6.8, -0.89, 38.59], [-5.3, 3.47, 36.92], [-7.31, -2.33, 36.35], [-7.31, 5.78, 35.82], [-8.32, -1.18, 34.12], [-5.82, -2.04, 34.15], [-7.81, -3.79, 34.12], [-7.28, 5.82, 32.6], [-4.28, -1.74, 32.01], [-7.32, -2.36, 31.36], [-5.29, -0.61, 42.92], [-7.81, 0.27, 42.92], [-5.78, 2.03, 42.92], [-8.32, 2.88, 41.37], [-6.31, 0.56, 40.79], [-4.29, -1.76, 40.24], [-7.31, 1.73, 38.59], [-4.79, 0.85, 38.58], [-7.81, 4.34, 38.59], [-4.29, -1.76, 36.92], [-8.3, 2.88, 36.34], [-6.29, 0.57, 35.79], [-9.28, 4.04, 34.12], [-6.78, 3.16, 34.07], [-8.78, 1.43, 34.12], [-6.2, 0.53, 32.43], [-5.22, 3.49, 31.8], [-8.22, 2.88, 31.34]], "relaxed_positions_A": [[-4.02, 0.01, 7.48], [-6.03, -1.15, 8.75], [-6.03, -1.16, 11.54], [-4.02, 6.97, 12.81], [-6.03, -1.16, 15.92], [-4.02, -2.32, 17.19], [-4.02, -2.32, 19.98], [-6.03, -1.16, 21.25], [-4.02, -2.32, 24.35], [-6.02, -3.51, 25.6], [-9.16, 1.93, 28.05], [-3.87, -2.11, 29.54], [-6.03, 3.49, 7.48], [-8.04, 2.33, 8.75], [-8.04, 2.32, 11.54], [-4.02, 0.0, 12.81], [-8.04, 2.32, 15.92], [-6.03, 1.16, 17.19], [-6.03, 1.16, 19.98], [-8.04, 2.32, 21.25], [-6.03, 1.16, 24.35], [-8.03, 0.03, 25.71], [-0.93, 1.82, 27.82], [-5.21, 1.54, 30.06], [-2.01, 3.49, 7.48], [-4.02, 2.33, 8.75], [-4.02, 2.32, 11.54], [0.0, 0.0, 12.81], [-4.02, 2.32, 15.92], [-2.01, 1.16, 17.19], [-2.01, 1.16, 19.98], [-4.02, 2.32, 21.25], [-2.01, 1.16, 24.35], [-4.07, -0.03, 25.58], [-6.74, 3.51, 28.49], [-1.52, 3.21, 30.24], [-4.02, 6.97, 7.48], [-6.03, 5.81, 8.75], [-6.03, 5.81, 11.54], [-2.01, 3.48, 12.81], [-6.03, 5.81, 15.92], [-4.02, 4.64, 17.19], [-4.02, 4.64, 19.98], [-6.03, 5.81, 21.25], [-4.02, 4.64, 24.35], [-6.03, 3.48, 25.68], [-6.26, -2.78, 28.29], [-4.55, 4.71, 29.5], [-6.03, -3.48, 7.48], [-8.04, -4.64, 8.75], [-8.04, -4.64, 11.54], [-6.03, 3.48, 12.81], [-8.04, -4.64, 15.92], [-8.04, 4.64, 17.19], [-8.04, 4.64, 19.98], [-8.04, -4.64, 21.25], [-8.04, 4.64, 24.35], [-10.04, 3.47, 25.6], [-9.01, -1.68, 28.03], [-6.23, -4.83, 30.19], [-8.04, 0.01, 7.48], [-2.01, 5.81, 8.75], [-2.01, 5.81, 11.54], [-6.03, -3.48, 12.81], [-2.01, 5.81, 15.92], [-8.04, -2.32, 17.19], [-8.04, -2.32, 19.98], [-2.01, 5.81, 21.25], [-8.04, -2.32, 24.35], [-2.02, 3.51, 25.62], [-3.4, 7.1, 28.52], [-7.87, 0.13, 30.21], [-8.04, -6.96, 7.48], [-2.01, -1.15, 8.75], [-2.01, -1.16, 11.54], [-8.04, 0.0, 12.81], [-2.01, -1.16, 15.92], [-2.01, 8.13, 17.19], [-2.01, 8.13, 19.98], [-2.01, -1.16, 21.25], [-2.01, 8.13, 24.35], [-4.03, 6.98, 25.71], [-3.42, 0.35, 28.28], [-0.75, -0.25, 30.25], [-2.25, 8.11, 42.92], [-2.77, -1.47, 42.92], [-0.74, 0.29, 42.92], [-3.27, 1.15, 41.37], [-3.27, 9.28, 40.78], [-9.3, -0.01, 40.23], [-2.26, -0.01, 38.58], [-9.8, 2.6, 38.58], [-2.76, 2.6, 38.59], [-9.3, -0.01, 36.92], [-3.27, 1.16, 36.36], [-3.26, 9.29, 35.84], [-4.26, 2.32, 34.09], [-1.73, 1.45, 34.15], [-3.76, -0.28, 34.15], [-3.23, 9.25, 32.68], [-8.19, -5.25, 31.88], [-3.02, 1.13, 31.47], [-1.25, 2.88, 42.92], [-3.77, 3.76, 42.92], [-1.75, 5.52, 42.92], [-4.28, 6.37, 41.37], [-2.27, 4.05, 40.78], [-8.3, -5.24, 40.23], [-3.27, 5.22, 38.58], [-8.79, -2.63, 38.58], [-3.77, 7.83, 38.59], [-8.29, -5.24, 36.92], [-4.28, 6.37, 36.38], [-2.27, 4.05, 35.82], [-5.29, 7.55, 34.2], [-2.79, 6.66, 34.2], [-4.79, 4.91, 34.13], [-2.31, 4.1, 32.61], [-1.47, 6.91, 32.0], [-4.35, 6.49, 31.5], [-6.28, 4.62, 42.92], [-6.79, -4.95, 42.92], [-4.76, -3.19, 42.92], [-7.29, -2.34, 41.37], [-7.3, 5.79, 40.78], [-5.28, 3.47, 40.23], [-6.28, -3.49, 38.58], [-5.77, 6.08, 38.58], [-6.78, -0.88, 38.59], [-5.28, 3.47, 36.92], [-7.29, -2.33, 36.36], [-7.29, 5.79, 35.82], [-8.31, -1.17, 34.14], [-5.79, -2.02, 34.16], [-7.79, -3.78, 34.12], [-7.24, 5.83, 32.65], [-4.3, -1.78, 32.01], [-7.31, -2.37, 31.42], [-5.27, -0.6, 42.92], [-7.8, 0.27, 42.92], [-5.77, 2.03, 42.92], [-8.3, 2.89, 41.37], [-6.29, 0.57, 40.78], [-4.28, -1.76, 40.23], [-7.29, 1.74, 38.58], [-4.77, 0.86, 38.58], [-7.79, 4.34, 38.59], [-4.27, -1.75, 36.92], [-8.28, 2.89, 36.35], [-6.28, 0.58, 35.78], [-9.27, 4.05, 34.13], [-6.76, 3.17, 34.08], [-8.78, 1.43, 34.14], [-6.24, 0.56, 32.47], [-5.21, 3.54, 31.74], [-8.23, 2.93, 31.42]], "largest_force_eV_per_A": 0.057}, "notes_on_the_results": {"warnings": ["The joined cell has rearranged, moving an atom of Se in InSe by 2.5 Å, and another search could end elsewhere."]}, "run_times": ["structure search with the learned potential PET-MAD and D3 (156 atoms): 390 s on 16 vCPUs (AMD EPYC).", "r²SCAN+rVV10 potentials and edges of a bulk crystal in our DFT code (4 atoms): 8 s on 16 vCPUs (Intel Xeon).", "HSE06 band edges of a bulk crystal in our DFT code (4 atoms): 13 s on 16 vCPUs (AMD EPYC).", "r²SCAN+rVV10 relaxation of a slab in our DFT code, 9 runs (72 to 156 atoms): 67 to 3,060 s each on 16 vCPUs (AMD EPYC, Intel Xeon).", "r²SCAN+rVV10 single point of a slab in our DFT code, 3 runs (156 atoms): 276 to 375 s each on 60 vCPUs (Intel Xeon).", "r²SCAN+rVV10 single point of a slab in our DFT code, 4 runs (72 to 84 atoms): 57 to 139 s each on 16 vCPUs (AMD EPYC)."]}